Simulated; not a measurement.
{"reaction": "SnCl4 + Ga(CH3)3 → Sn(CH3)Cl3 + Ga(CH3)2Cl", "what": "Exchange of ligands in the gas: Cl on Sn changes places with CH3 on the Ga of Ga(CH3)3.", "about": "One reaction of two uncharged molecules in the gas. The first is a precursor for atomic layer or chemical vapour deposition, a fragment of one or the product of its earlier exchanges, and the other a co-reactant, etchant, by-product or radical that it may meet. Such reactions run where doses overlap, and are only analogues of those on a surface. The reaction was listed by rule, so the same pair may react faster in another way, and its molecules may never have been made. Each is taken as a monomer, though some, such as BH3 and many of Al's, dimerise. Formulas show which atoms are joined, and no multiple bonds.", "method": {"program": "PySCF 2.15.1, in Gaussian basis sets with density fitting. Elements beyond Kr have scalar-relativistic core potentials, and lighter ones no relativity.", "search": "The learned potential OrbMol-v2 searched each molecule's shapes, conformers and spins. It sought the path from random guesses with the bonds half made, and by drawing the free molecules together, and followed each saddle down on both sides. Isomers of one complex are taken to interconvert freely.", "structures": "The lowest few forms of each molecule and the lowest path's saddles were relaxed in ωB97X-D3(BJ), in def2-TZVP with def2-SVP on C and H. So were that path's intermediates, and the reactants' complex and the deepest one where the potential binds them by over 34 kJ/mol, in one whole spin. That functional also gave the harmonic vibrations (by finite differences), the dipoles, the Mayer bond orders and the Hirshfeld charges, whose free atoms are spherical, spin-restricted Hartree–Fock ones.", "energies": "Single points on those structures in def2-TZVPD, with no counterpoise correction. ωB97M-V is the main method, and each molecule has the spin that is lowest in it. Open shells are unrestricted, and so is a singlet saddle, pair's complex or molecule with a partly filled d shell, where ωB97X-D3(BJ) finds that lower. Those states were tested for stability only in that functional, from which the others start. The d⁰ molecules of Cr, Ru and Os were tested too, unless a doubt says otherwise, but are taken as open shells only where all four functionals prefer that by 8 kJ/mol or more, since exact exchange favours it. Other singlet molecules are restricted and untested. r²SCAN has no exact exchange, and usually puts barriers too low. Spin–orbit coupling is left out, but for the levels of free O, OH and halogen atoms, which are from separate first-order PBE0 runs in our DFT code.", "CCSD(T)": "On restricted Hartree–Fock orbitals with a frozen core, in def2-TZVPP, plus MP2's change on going to def2-QZVPP. It isn't extrapolated to a complete basis. Transition metals' outer s and p shells, and the d shells of Ga to Br and In to I, are correlated in these valence bases with no counterpoise correction, which overbinds their saddles and complexes (by up to 26 kJ/mol, or 39%, in a few tests in MP2).", "thermal_terms": "Ideal gases at 1 bar, of rigid rotors with unscaled harmonic vibrations, each in one conformer. The entropy of modes under about 100 cm⁻¹ is damped by Grimme's formula. All the methods share these terms.", "rates": "Transition-state theory from the free reactants over each saddle, with Eckart's tunnelling. That is in series with their meeting, as hard spheres 5 Å across, and with the products' parting, by detailed balance with such a meeting (or for a single product, with its falling apart at kT/h). They're forward rates, in the limit of high pressure, with any complex in a steady state. An error of 10 kJ/mol changes one eightfold at 300 °C. The shared entropies' error can be tenfold too, and isn't in the spread."}, "known_errors": ["Against measurements on small molecules, ωB97M-V missed three of our five marks. Its reaction enthalpies are off by 7 kJ/mol on average (8%) in 27 cases with no transition metal, which passed, and by 20 (24%) in 14 with one, which missed. Its 16 rates of abstraction are off threefold on average, which passed. Its 12 other rates are off twentyfold, and their changes between like cases by 106%, which missed. The worst are its only two of transition metals: Ti(NMe2)4 with NH3 is ten million times too slow, for no known reason, and Fe(CO)4 with H2, which changes spin, 20,000 times too fast. Its 20 activation energies are off by 7 kJ/mol (42%), which missed. In that order CCSD(T), which lacks that Ti case, is off by 6%, 16%, elevenfold, eightfold and 21%. Four more cases have no calculated rate. Nearly all the rates are of silanes and germanes, and none is of Mo, W, Ru, Rh or Ir, nor of an exchange between centres, a silylation, an addition to an oxo or a transfer of O.", "In 47 random cases with a rate, most of them small, a separate search from other random starts gave one over ten times higher in 1 (2%), by 300,000 times, and over ten times lower in 2.", "DFT refines only the potential's lowest saddle for a stage, unless that fails. "], "molecules": {"SnCl4": {"spin": "singlet", "reacting_bonds": ["Sn–Cl 2.28 Å, order 1.04"], "charges_e": ["Sn +0.56"], "dipole_D": 0.02, "symmetry_number": 12}, "Ga(CH3)3": {"spin": "singlet", "reacting_bonds": ["Ga–C 1.97 Å, order 1.03"], "charges_e": ["Ga +0.52"], "dipole_D": 0.0, "symmetry_number": 6}, "Sn(CH3)Cl3": {"spin": "singlet", "reacting_bonds": ["Sn–C 2.10 Å, order 1.08"], "charges_e": ["Sn +0.56"], "dipole_D": 3.38, "symmetry_number": 3}, "Ga(CH3)2Cl": {"spin": "singlet", "reacting_bonds": ["Ga–Cl 2.17 Å, order 1.04"], "charges_e": ["Ga +0.53"], "dipole_D": 2.94, "symmetry_number": 2}}, "reaction_enthalpy_at_298_K_kJ_mol": {"ωB97M-V": -83.1, "PW6B95-D3(BJ)": -84.1, "PBE0-D3(BJ)": -84.5, "r²SCAN-D4": -84.4, "CCSD(T)": -82.1, "range": "2.4 kJ/mol, 3% of their mean size", "signs": "agree"}, "of_which_zero_point_kJ_mol": 3.9, "reaction_entropy_at_298_K_J_mol_K": 16.2, "ωB97M-V_reaction_free_energy_at_1_bar_kJ_mol": {"100 °C": -89.3, "200 °C": -91.1, "300 °C": -92.8, "400 °C": -94.6}, "paths": [{"whole_spin": "singlet", "tries": 128, "path": "The lowest found. A lower one may exist.", "stages": [{"imaginary_mode_cm-1": "88i", "enthalpy_over_the_free_reactants_at_298_K_kJ_mol": {"ωB97M-V": 14.0, "PW6B95-D3(BJ)": 11.8, "PBE0-D3(BJ)": 11.5, "r²SCAN-D4": 8.3, "range": "5.7 kJ/mol, 50% of their mean size", "signs": "agree"}, "of_which_zero_point_kJ_mol": 7.2, "entropy_at_298_K_J_mol_K": -179.1, "parting": ["Sn–Cl 2.35 Å, order 0.82", "Ga–C 2.05 Å, order 0.73"], "forming": ["Sn–C 2.70 Å, order 0.37", "Ga–Cl 2.54 Å, order 0.28"], "charge_on_the_first_reactants_atoms_e": 0.02, "structure_Å": "Sn 0.00 0.00 0.00; Cl -0.02 1.96 1.18; Cl 1.97 -0.90 -0.74; Cl -0.40 -1.48 1.73; Cl -2.03 -0.46 -1.10; Ga -0.72 0.50 -3.06; C 0.11 -1.14 -3.75; H 0.24 -1.91 -2.97; H 1.11 -0.92 -4.16; H -0.51 -1.58 -4.55; C -2.15 1.54 -3.91; H -2.95 0.89 -4.28; H -2.58 2.27 -3.21; H -1.75 2.10 -4.78; C 0.44 1.79 -1.98; H 0.88 2.10 -2.95; H -0.15 2.65 -1.61; H 1.34 1.69 -1.36"}], "lowest_complexes_found": [{"what": "the products' complex", "enthalpy_over_the_free_reactants_at_298_K_kJ_mol": {"ωB97M-V": -126.6, "PW6B95-D3(BJ)": -126.0, "PBE0-D3(BJ)": -127.7, "r²SCAN-D4": -129.1, "range": "3.1 kJ/mol, 2% of their mean size", "signs": "agree"}, "entropy_at_298_K_J_mol_K": -150.9, "parting": ["Sn–Cl 2.86 Å, order 0.33", "Ga–C 4.36 Å, order 0.00"], "forming": ["Sn–C 2.10 Å, order 1.09", "Ga–Cl 2.27 Å, order 0.70"], "other_bonds_between_the_two": ["Cl–Ga 2.50 Å, order 0.35"], "charge_on_the_first_reactants_atoms_e": -0.15}]}], "rates": {"°C": [100, 200, 300, 400], "log10_rate_constant_cm3_per_molecule_and_s": {"ωB97M-V": [-17.7, -17.1, -16.7, -16.3], "PW6B95-D3(BJ)": [-17.4, -16.9, -16.5, -16.2], "PBE0-D3(BJ)": [-17.4, -16.8, -16.4, -16.1], "r²SCAN-D4": [-16.9, -16.5, -16.1, -15.9], "range": [0.8, 0.6, 0.6, 0.4]}, "ωB97M-V_log10_chance_per_collision": [-8.1, -7.6, -7.2, -6.8], "ωB97M-V_limited_at_300_°C_by": "a saddle", "ωB97M-V_tunnelling_factor_at_the_highest_saddle": [1.0, 1.0, 1.0, 1.0]}, "run_times": ["search over shapes, conformers and spins, with the learned potential OrbMol-v2, 4 runs (5 to 13 atoms): 13 to 24 s each on 4 vCPUs (AMD EPYC, Intel Xeon).", "ωB97X-D3(BJ) relaxations and vibrations, and single points in four functionals, in PySCF, 2 runs (5 to 8 atoms): 148 to 289 s each on 8 vCPUs (Intel Xeon).", "ωB97X-D3(BJ) relaxations and vibrations, and single points in four functionals, in PySCF, 2 runs (10 to 13 atoms): 248 to 341 s each on 4 vCPUs (Intel Xeon).", "search for a reaction's path, with the learned potential OrbMol-v2, 2 runs (18 atoms): 417 to 430 s each on 16 vCPUs (AMD EPYC).", "ωB97X-D3(BJ) saddle search and vibrations, and single points in four functionals, in PySCF (18 atoms): 1,328 s on 16 vCPUs (AMD EPYC).", "ωB97X-D3(BJ) relaxation of a complex, its vibrations, and single points in four functionals, in PySCF (18 atoms): 1,578 s on 16 vCPUs (AMD EPYC).", "CCSD(T) in a triple-zeta basis, and MP2 in that and a quadruple-zeta one, in PySCF, 4 runs (5 to 13 atoms): 290 to 567 s each on 8 vCPUs (AMD EPYC, Intel Xeon)."]}